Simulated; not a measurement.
{"formula": "Mn8N", "space_group": "P4_2/mnm", "property": "magnetocrystalline anisotropy and orbital moments", "method": {"name": "r²SCAN with spin–orbit coupling, in the projected form, by second variation, summed by tetrahedra, without the spins' canting", "program": "dft", "known_error": "On 20 ferromagnetic metals in our tests, given their measured structures and orders, it had the measured easy direction for 16 and the anisotropy constant within a factor of two for 10, but another order can reverse its sign. r²SCAN has no unique form for spins that can tilt. On 60 random magnets with small cells, in the DFT code but with smearing, older PAW data and coarser k-meshes, the spin–orbit part in its multicollinear form, which we trust less, differed from the projected form's by a median of 21%, and had the other sign for 6."}, "notes": ["These values belong to the calculated collinear order, which may well not be the real one, and another order would have others.", "The anisotropy is for 0 K, and includes the dipolar energy. We haven't tested the orbital moments against measurements.", "The remaining notes are on the crystal's structure and ground state.", "r²SCAN can give a metal moments that are too large, or that the real one lacks, and can choose the wrong order.", "r²SCAN's large moments on Mn made several metals' volumes over 5% too large in our tests."], "values": {"anisotropy_constant_MJ_per_m3": 0.31, "anisotropy_energy_meV_per_magnetic_atom": 0.03, "easy_axis": "c", "direction_is_clear_of_the_k_point_error": true, "orbital_moments_μB": {"spins along c": {"Mn1": 0.003, "Mn2": 0.006, "Mn3": 0.006}, "spins along a": {"Mn1": 0.005, "Mn2": 0.004, "Mn3": 0.007}}}, "structure": {"cell": {"a": 8.969, "c": 3.046}, "sites": [["Mn", "4f", 0.151, 0.151, 0], ["Mn", "4f", 0.3838, 0.3838, 0], ["Mn", "8i", 0.1165, 0.6266, 0], ["N", "2a", 0, 0, 0]], "relaxed_in": "r²SCAN", "starting_structure": "a guess, made by putting other elements into another crystal's structure, and relaxing or resizing it with learned potentials"}, "ground_state": {"method": "r²SCAN", "program": "dft", "energy_above_hull_meV_per_atom": 16, "magnetic_order": "antiferromagnetic"}, "notes_on_the_results": {"notes": ["In the calculated order, spins are opposed in all of the Mn1–Mn3 pairs at 2.59 Å and in all of the Mn3–Mn3 pairs at 2.66 Å. An element's sites are numbered as they come in the structure. The real crystal's pattern can be another.", "Spin–orbit coupling is added to the collinear state by second variation. In r²SCAN the spin moments within atomic spheres are Mn1 ±2.99, Mn2 ±3.51, Mn3 ±3.77 μB.", "The easy axis is c. Spins at right angles to it, along a, cost 0.0298 meV per magnetic atom more, so K = 0.312 MJ/m³, to within about 0.013 from the k-points and how they are summed.", "In meV per magnetic atom, the energy along a less that along c is made of +0.0142 from spin–orbit coupling in second variation with smearing, +0.0000 from removing the smearing and +0.0156 from the dipolar fields between the atoms (without a sample's shape). Half the change in each element's spin–orbit energy is Mn +0.0150, N −0.0005. That splits what two elements cause together equally between them, and would add up to the first part if second order were exact.", "Orbital moments are means over a site's atoms, projected on orthogonalised (Löwdin) atomic orbitals, in second variation, and positive where parallel to the atom's spin.", "The dipolar part is summed over the spin density of the run without spin–orbit coupling. It leaves out each atom's field on itself, taking an atom to be all the points that lie nearest to it. With touching spheres as the atoms, it would be +0.0150 meV per magnetic atom, in place of +0.0156.", "In its projected form, r²SCAN sees the spin density only along the direction that is being tested, so a tilt of the spins away from that direction has no exchange field. Symmetry lets the spins cant when they lie along some of these directions. The projected form leaves out the energy of that canting, which can exceed the whole anisotropy, and reverse its sign.", "The finest k-mesh has 1,296 points. The directions' energies are summed on it by tetrahedra, which have no smearing but converge more slowly with the k-mesh. The density, the spin and orbital moments and the elements' shares have a Gaussian smearing of 0.1 eV. The PAW data and the cutoff, of 561 eV, are the defaults of the DFT code."]}, "run_times": {"this_property": ["r²SCAN single point (18 atoms, 162 k-points, spin-polarised): 27 s on 8 vCPUs (Intel Xeon).", "NumPy and SciPy, dipolar sum over the spin density: 7 s on 8 vCPUs (Intel Xeon).", "r²SCAN single point with force-theorem magnetic anisotropy, continued from the converged state (18 atoms, 162 k-points, 1,296-point k-mesh for the non-self-consistent bands, spin-polarised): 4.8 min on 8 vCPUs (Intel Xeon).", "Together these used 43 vCPU-minutes."]}}